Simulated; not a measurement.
{"formula": "Cs3LiP2O7", "space_group": "C222_1", "property": "orbital make-up of the electronic states", "method": {"name": "r²SCAN, with Löwdin's projections of the states", "program": "our DFT code", "known_error": "In our tests on 61 crystals, our DFT code and VASP agreed within 0.05 eV on a centre and 1 point on a share nine times in ten, but another choice of orbitals often changes a share by 10 to 60% of itself, and typically moves a centre by 0.1 eV, or by 0.3 for an early metal's d and 0.7 for a metal's p."}, "notes": ["Our DFT code projects the states on free atoms' orbitals, made orthogonal by Löwdin's method, and our own script averages over energy, so counts and shares are approximate.", "A shell's centre is the mean energy of the middle 80% of its filled states, over all its element's atoms, and its marks are the means around their 10% and 90% points. Its count includes its share of the bonds, so a formally empty shell has one too.", "What a shell has below the lowest energy that is counted, as in the 2s bands of N, O and F, is left out, so its count can be short.", "Energies are from the valence-band top, and states are counted down to −12 eV, or −17 for Cs 5p. A shell may have gaps between its marks, so its centre is a mean and needn't be a level. Weight in a distant band can pull a mark far out, and the centre too.", "The shares of the highest filled and the lowest empty state are means over any states that are degenerate with them. Those within 0.3 eV can differ, since a flatter band nearby can outweigh that state.", "The empty d shell of Cs isn't projected on, so the other atoms' shares take in part of that weight.", "These states are calculated without spin–orbit coupling, which would split Cs 5p.", "The remaining notes are on the crystal's structure and ground state.", "The gap in r²SCAN is typically 20 to 30% too narrow, by our tests."], "caution": "Some of these results are doubtful; see the notes after them.", "values": {"filled_shells": {"Cs 5p": {"electrons_per_atom": 5.9, "centre_eV": -6.63, "lower_mark_eV": -7.3, "upper_mark_eV": -5.5}, "P 3p": {"electrons_per_atom": 1.1, "centre_eV": -4.76, "lower_mark_eV": -8.7, "upper_mark_eV": -2.1}, "O 2p": {"electrons_per_atom": 5.1, "centre_eV": -2.32, "lower_mark_eV": -5.9, "upper_mark_eV": -0.3}}, "shares_within_0.3_eV_of_the_valence_band_top_percent": {"O 2p": 97, "the rest": 2}, "shares_within_0.3_eV_of_the_conduction_band_bottom_percent": {"O 2p": 2, "the rest": 98}, "shares_of_the_highest_filled_state_percent": {"O 2p": 98, "the rest": 2}, "shares_of_the_lowest_empty_state_percent": {"O 2p": 1, "the rest": 99}}, "structure": {"cell": {"a": 6.616, "b": 9.671, "c": 14.606}, "sites": [["Cs", "4a", 0.1326, 0, 0], ["Cs", "8c", 0.1252, 0.3509, 0.1246], ["Li", "4b", 0, 0.001, 0.25], ["P", "8c", 0.1341, 0.2963, 0.8343], ["O", "4b", 0, 0.6407, 0.25], ["O", "8c", 0.0151, 0.3268, 0.9211], ["O", "8c", 0.1615, 0.142, 0.8169], ["O", "8c", 0.168, 0.1227, 0.3289]], "relaxed_in": "r²SCAN", "starting_structure": "a guess, made by putting other elements into another crystal's structure, and relaxing or resizing it with learned potentials"}, "ground_state": {"method": "r²SCAN", "program": "our DFT code", "energy_above_hull_meV_per_atom": 0, "magnetic_order": "none"}, "notes_on_the_results": {"notes": ["The highest energy at which Cs 5p holds most of the states is −5.77 eV, and the next band begins 0.25 eV above that.", "The rest of the states lies in shells that aren't named, such as most elements' outer s, or in no orbital, as between the atoms. At the conduction-band bottom it is so large that the named shells are a poor description. Most metals' empty p shells aren't projected on, so their neighbours' counts and shares take in part of that weight."]}, "run_times": {"this_property": ["Our DFT code, r²SCAN single point with density of states (26 atoms, 75 k-points, 400-point k-mesh for the density of states): 50 s on 16 vCPUs (AMD EPYC)."]}}